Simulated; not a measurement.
{"series": "Ideal strengths of rutile-type SiO2", "what_changes": "the load", "about": "These values are gathered from the members' own records, and the series may have further members that aren't given here. A pair of members is compared in the methods that have both. The methods disagree on it if two put it in opposite orders, each by more than any stated margin, and it's otherwise too close to tell if one is within that margin. Signs are counted likewise. A percentage is null where the mean size is within the margin. Agreement between methods doesn't show that they're right.", "quantities": [{"quantity": "the peak stress, in GPa", "methods_and_checks": [{"for": ["tension along [0 0 1]", "tension along [1 0 0]", "tension along [1 1 0]"], "about": "The ideal strength is the first peak of the true stress against the engineering strain, along a path that keeps the cell's periodicity and the symmetry that the load leaves. It is an upper bound for a crystal with no defects, and real ones usually fail far below it. Each functional followed its own path in VASP 6.6.1 (a patched build), but any value of HSE06's is an estimate from a single point. On the cases calculated so far, the main method missed its check against published measurements, most of them taken from abstracts or at second hand: the limit in tension should be at least the strength of the best whiskers, nanowires and sheets, and was 2.4 times that at the median of 31 axes. But it was over 10% below in 5, mostly fcc metals along [1 1 0], whose measurements are themselves doubtful. Over all, the order was right in 84% of the pairs whose measurements differ by over 30%."}, {"for": ["shear on (0 0 1) along [0 1 0]", "shear on (0 1 0) along [0 0 1]", "shear on (1 1 0) along [0 0 1]"], "about": "The ideal strength is the first peak of the true stress against the engineering strain, along a path that keeps the cell's periodicity and the symmetry that the load leaves. It is an upper bound for a crystal with no defects, and real ones usually fail far below it. Each functional followed its own path in VASP 6.6.1 (a patched build), but any value of HSE06's is an estimate from a single point. On the cases calculated so far, the main method missed its check against published measurements, most of them taken from abstracts or at second hand: a crystal's lowest limit in shear differed from the stress at an indenter's first pop-in by 38% (1.9 GPa) at the median of 22 crystals, and was the higher in 12, and the order was right in 83% of the pairs whose measurements differ by over 30%."}], "members": [{"member": "tension along [0 0 1]", "note": "In r²SCAN the path becomes unstable at about 15.8% strain and 59.5 GPa, which is 89% of its highest stress, by a soft phonon at q = (0.5, 0.5, 0.5). Beyond that the crystal would leave this path. It may fail there, or turn into a less symmetric form that carries more, which wasn't followed.", "r2SCAN": 66.7, "PBEsol": 63.0, "RPBE": 54.8, "HSE06": 68.3}, {"member": "tension along [1 0 0]", "note": "In r²SCAN the path becomes unstable at about 10.9% strain and 29.5 GPa, which is 82% of its highest stress, by a soft phonon at q = (0, 0, 0.5). Beyond that the crystal would leave this path. It may fail there, or turn into a less symmetric form that carries more, which wasn't followed.", "r2SCAN": 36.0, "PBEsol": 34.9, "RPBE": 24.8, "HSE06": 35.7}, {"member": "tension along [1 1 0]", "note": "In r²SCAN the path becomes unstable at about 4.9% strain and 22.4 GPa, which is 63% of its highest stress, by a soft phonon at q = (0, 0, 0.5). Beyond that the crystal would leave this path. It may fail there, or turn into a less symmetric form that carries more, which wasn't followed.", "r2SCAN": 35.8, "PBEsol": 34.5, "RPBE": 24.8, "HSE06": 35.1}, {"member": "shear on (0 0 1) along [0 1 0]", "note": "In r²SCAN the path becomes unstable at about 24.2% strain and 49.4 GPa, which is 96% of its highest stress, by a soft phonon at Γ. Beyond that the crystal would leave this path. It may fail there, or turn into a less symmetric form that carries more, which wasn't followed.", "r2SCAN": 51.4, "PBEsol": 49.1, "RPBE": 42.2, "HSE06": 51.9}, {"member": "shear on (0 1 0) along [0 0 1]", "note": "In r²SCAN the path becomes unstable at about 23.1% strain and 45.3 GPa, which is 95% of its highest stress, by a soft phonon at Γ. Beyond that the crystal would leave this path. It may fail there, or turn into a less symmetric form that carries more, which wasn't followed.", "r2SCAN": 47.8, "PBEsol": 44.4, "RPBE": 36.9, "HSE06": 47.8}, {"member": "shear on (1 1 0) along [0 0 1]", "note": "In r²SCAN the path becomes unstable at about 17.6% strain and 39.3 GPa, which is 91% of its highest stress, by a soft phonon at q = (0.5, 0.5, 0). Beyond that the crystal would leave this path. It may fail there, or turn into a less symmetric form that carries more, which wasn't followed.", "r2SCAN": 43.4, "PBEsol": 40.6, "RPBE": 33.6, "HSE06": 43.1}], "agreement": {"margin": 0.2, "all methods": {"on_each_member's_sign": {"agree": 6, "disagree": 0}, "on_each_pair's_order": {"agree": 14, "disagree": 0, "too_close_to_tell": 1}}, "PBEsol against r2SCAN": {"on_each_member's_sign": {"agree": 6, "disagree": 0}, "on_each_pair's_order": {"agree": 14, "disagree": 0, "too_close_to_tell": 1}, "mean_difference": -2.43, "mean_absolute_difference_as_percent_of_the_mean_size": 5.2, "mean_absolute_difference_in_changes_between_members_as_percent_of_their_mean_size": 9.7}, "RPBE against r2SCAN": {"on_each_member's_sign": {"agree": 6, "disagree": 0}, "on_each_pair's_order": {"agree": 14, "disagree": 0, "too_close_to_tell": 1}, "mean_difference": -10.7, "mean_absolute_difference_as_percent_of_the_mean_size": 22.8, "mean_absolute_difference_in_changes_between_members_as_percent_of_their_mean_size": 8.7}, "HSE06 against r2SCAN": {"on_each_member's_sign": {"agree": 6, "disagree": 0}, "on_each_pair's_order": {"agree": 14, "disagree": 0, "too_close_to_tell": 1}, "mean_difference": 0.133, "mean_absolute_difference_as_percent_of_the_mean_size": 1.2, "mean_absolute_difference_in_changes_between_members_as_percent_of_their_mean_size": 6.9}}}, {"quantity": "the strain at the peak, in per cent", "methods_and_checks": [{"for": ["tension along [0 0 1]", "tension along [1 0 0]", "tension along [1 1 0]"], "about": "The ideal strength is the first peak of the true stress against the engineering strain, along a path that keeps the cell's periodicity and the symmetry that the load leaves. It is an upper bound for a crystal with no defects, and real ones usually fail far below it. Each functional followed its own path in VASP 6.6.1 (a patched build), but any value of HSE06's is an estimate from a single point. On the cases calculated so far, the main method missed its check against published measurements, most of them taken from abstracts or at second hand: the limit in tension should be at least the strength of the best whiskers, nanowires and sheets, and was 2.4 times that at the median of 31 axes. But it was over 10% below in 5, mostly fcc metals along [1 1 0], whose measurements are themselves doubtful. Over all, the order was right in 84% of the pairs whose measurements differ by over 30%."}, {"for": ["shear on (0 0 1) along [0 1 0]", "shear on (0 1 0) along [0 0 1]", "shear on (1 1 0) along [0 0 1]"], "about": "The ideal strength is the first peak of the true stress against the engineering strain, along a path that keeps the cell's periodicity and the symmetry that the load leaves. It is an upper bound for a crystal with no defects, and real ones usually fail far below it. Each functional followed its own path in VASP 6.6.1 (a patched build), but any value of HSE06's is an estimate from a single point. On the cases calculated so far, the main method missed its check against published measurements, most of them taken from abstracts or at second hand: a crystal's lowest limit in shear differed from the stress at an indenter's first pop-in by 38% (1.9 GPa) at the median of 22 crystals, and was the higher in 12, and the order was right in 83% of the pairs whose measurements differ by over 30%."}], "members": [{"member": "tension along [0 0 1]", "note": "In r²SCAN the path becomes unstable at about 15.8% strain and 59.5 GPa, which is 89% of its highest stress, by a soft phonon at q = (0.5, 0.5, 0.5). Beyond that the crystal would leave this path. It may fail there, or turn into a less symmetric form that carries more, which wasn't followed.", "r2SCAN": 25.0, "PBEsol": 25.0, "RPBE": 25.0}, {"member": "tension along [1 0 0]", "note": "In r²SCAN the path becomes unstable at about 10.9% strain and 29.5 GPa, which is 82% of its highest stress, by a soft phonon at q = (0, 0, 0.5). Beyond that the crystal would leave this path. It may fail there, or turn into a less symmetric form that carries more, which wasn't followed.", "r2SCAN": 20.0, "PBEsol": 20.0, "RPBE": 17.5}, {"member": "tension along [1 1 0]", "note": "In r²SCAN the path becomes unstable at about 4.9% strain and 22.4 GPa, which is 63% of its highest stress, by a soft phonon at q = (0, 0, 0.5). Beyond that the crystal would leave this path. It may fail there, or turn into a less symmetric form that carries more, which wasn't followed.", "r2SCAN": 15.0, "PBEsol": 15.0, "RPBE": 12.5}, {"member": "shear on (0 0 1) along [0 1 0]", "note": "In r²SCAN the path becomes unstable at about 24.2% strain and 49.4 GPa, which is 96% of its highest stress, by a soft phonon at Γ. Beyond that the crystal would leave this path. It may fail there, or turn into a less symmetric form that carries more, which wasn't followed.", "r2SCAN": 28.0, "PBEsol": 28.0, "RPBE": 26.8}, {"member": "shear on (0 1 0) along [0 0 1]", "note": "In r²SCAN the path becomes unstable at about 23.1% strain and 45.3 GPa, which is 95% of its highest stress, by a soft phonon at Γ. Beyond that the crystal would leave this path. It may fail there, or turn into a less symmetric form that carries more, which wasn't followed.", "r2SCAN": 28.0, "PBEsol": 28.0, "RPBE": 24.5}, {"member": "shear on (1 1 0) along [0 0 1]", "note": "In r²SCAN the path becomes unstable at about 17.6% strain and 39.3 GPa, which is 91% of its highest stress, by a soft phonon at q = (0.5, 0.5, 0). Beyond that the crystal would leave this path. It may fail there, or turn into a less symmetric form that carries more, which wasn't followed.", "r2SCAN": 22.5, "PBEsol": 22.8, "RPBE": 21.0}], "agreement": {"margin": 2.0, "all methods": {"on_each_member's_sign": {"agree": 6, "disagree": 0}, "on_each_pair's_order": {"agree": 12, "disagree": 0, "too_close_to_tell": 3}}, "PBEsol against r2SCAN": {"on_each_member's_sign": {"agree": 6, "disagree": 0}, "on_each_pair's_order": {"agree": 14, "disagree": 0, "too_close_to_tell": 1}, "mean_difference": 0.05, "mean_absolute_difference_as_percent_of_the_mean_size": 0.2, "mean_absolute_difference_in_changes_between_members_as_percent_of_their_mean_size": 1.6}, "RPBE against r2SCAN": {"on_each_member's_sign": {"agree": 6, "disagree": 0}, "on_each_pair's_order": {"agree": 12, "disagree": 0, "too_close_to_tell": 3}, "mean_difference": -1.87, "mean_absolute_difference_as_percent_of_the_mean_size": 8.1, "mean_absolute_difference_in_changes_between_members_as_percent_of_their_mean_size": 24.5}}}]}